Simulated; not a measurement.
{"formula": "Ac6CrSi2S14", "space_group": "P1", "property": "Bader charges", "method": {"name": "r²SCAN+rVV10, with Bader's analysis of the density", "program": "our DFT code", "known_error": "In our tests on over 100 crystals, our DFT code's and VASP's mean charges of an element differed by 0.01 e in the median, and by about 0.3 e at most, in perchlorates, where our DFT code's match a calculation with all the electrons."}, "notes": ["Sites are numbered by element in the order of the structure's list, and are given only where an element's atoms differ by 0.05 e or more.", "A Bader charge is not an oxidation state: in a salt it's usually smaller, and in an alloy it also counts how the atoms share the space.", "Our own script averages the atoms' charges, and gives any maximum of the density on a bond between two like atoms of a non-metal or metalloid to those atoms.", "The values leave out spin–orbit coupling.", "The remaining notes are on the crystal's structure and ground state.", "Without a U, the gap in r²SCAN+rVV10 of a compound with moments on an open d shell can be several times too narrow.", "r²SCAN+rVV10 can choose the wrong magnetic order, or give one to a crystal that really has none."], "caution": "The crystal's structure or ground state is in some doubt; see the notes after the results.", "values": {"mean_charges_e": {"Cr": 1.18, "Ac": 2.1, "Si": 2.71, "S": -1.37}, "charges_of_unlike_sites_e": {"S1": -1.32, "S2": -1.32, "S3": -1.34, "S4": -1.4, "S5": -1.4, "S6": -1.4, "S7": -1.43, "S8": -1.34, "S9": -1.32, "S10": -1.32, "S11": -1.39, "S12": -1.42, "S13": -1.4, "S14": -1.4}, "mean_basin_volumes_Å3": {"Cr": 12.2, "Ac": 24.0, "Si": 5.5, "S": 29.1}}, "structure": {"cell": {"a": 5.846, "b": 10.53, "c": 10.697, "alpha": 119.15, "beta": 90.5, "gamma": 90.1}, "sites": [["Cr", "1a", 0, 0, 0], ["Ac", "1a", 0.2567, 0.2395, 0.3655], ["Ac", "1a", 0.263, 0.6448, 0.879], ["Ac", "1a", 0.2658, 0.1183, 0.7669], ["Ac", "1a", 0.7492, 0.3563, 0.1224], ["Ac", "1a", 0.7517, 0.8847, 0.2373], ["Ac", "1a", 0.7565, 0.7595, 0.6368], ["Si", "1a", 0.3327, 0.6699, 0.3327], ["Si", "1a", 0.8433, 0.3315, 0.6703], ["S", "1a", 0.2283, 0.2306, 0.0808], ["S", "1a", 0.2288, 0.9243, 0.1535], ["S", "1a", 0.2481, 0.8277, 0.7424], ["S", "1a", 0.4655, 0.5979, 0.1229], ["S", "1a", 0.4684, 0.5253, 0.4007], ["S", "1a", 0.4678, 0.8829, 0.4699], ["S", "1a", 0.4836, 0.3343, 0.6719], ["S", "1a", 0.7496, 0.1754, 0.2604], ["S", "1a", 0.7697, 0.0737, 0.8465], ["S", "1a", 0.7708, 0.7703, 0.9244], ["S", "1a", 0.9732, 0.1183, 0.5339], ["S", "1a", 0.9737, 0.6665, 0.3303], ["S", "1a", 0.9758, 0.4745, 0.5995], ["S", "1a", 0.9776, 0.4047, 0.8807]], "relaxed_in": "r²SCAN+rVV10", "starting_structure": "a guess, made by putting other elements into another crystal's structure, and relaxing or resizing it with learned potentials"}, "ground_state": {"method": "r²SCAN+rVV10", "program": "our DFT code", "energy_above_hull_meV_per_atom": 0, "magnetic_order": "antiferromagnetic"}, "notes_on_the_results": {"notes": ["The remaining notes are on the crystal's structure and ground state.", "The crystal's relaxation began in space group P3 with 23 atoms in the primitive cell, and didn't keep that symmetry."]}, "run_times": {"this_property": ["Our DFT code, r²SCAN+rVV10 single point with Bader charges (46 atoms, 48 k-points, spin-polarised): 6.9 min on 16 vCPUs (Intel Xeon)."]}}